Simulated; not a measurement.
{"series": "Reactions of ScCl3 in the gas: insertion at Sc–Cl", "what_changes": "the other molecule", "about": "These values are gathered from the members' own records, and the series may have further members that aren't given here. A pair of members is compared in the methods that have both. The methods disagree on it if two put it in opposite orders, each by more than any stated margin, and it's otherwise too close to tell if one is within that margin. Signs are counted likewise. A percentage is null where the mean size is within the margin. Agreement between methods doesn't show that they're right.", "quantities": [{"quantity": "the reaction's enthalpy at 298 K, in kJ/mol", "methods_and_checks": ["Single points in def2-TZVPD in PySCF, on ωB97X-D3(BJ) structures (or in a few cases ωB97X-V's) that the learned potential OrbMol-v2 proposed, with harmonic thermal terms. Each is one reaction of free molecules in the gas, which was listed by rule, and the pair may react faster in another way. Against measurements on small molecules, ωB97M-V missed three of our five marks. Its reaction enthalpies are off by 7 kJ/mol on average (8%) in 27 cases with no transition metal, which passed, and by 20 (24%) in 14 with one, which missed. Its 16 rates of abstraction are off threefold on average, which passed. Its 12 other rates are off twentyfold, and their changes between like cases by 106%, which missed. The worst are its only two of transition metals: Ti(NMe2)4 with NH3 is ten million times too slow, for no known reason, and Fe(CO)4 with H2, which changes spin, 20,000 times too fast. Its 20 activation energies are off by 7 kJ/mol (42%), which missed. In that order CCSD(T), which lacks that Ti case, is off by 6%, 16%, elevenfold, eightfold and 21%. Four more cases have no calculated rate. Nearly all the rates are of silanes and germanes, and none is of Mo, W, Ru, Rh or Ir, nor of an exchange between centres, a silylation, an addition to an oxo or a transfer of O."], "members": [{"note": "Its own record has doubts.", "ωB97M-V": -132.7, "PW6B95-D3(BJ)": -139.0, "PBE0-D3(BJ)": -147.9, "r²SCAN-D4": -151.5}, {"note": "Its own record has doubts.", "ωB97M-V": -78.0, "PW6B95-D3(BJ)": -87.3, "PBE0-D3(BJ)": -98.0, "r²SCAN-D4": -97.3}, {"note": "Its own record has doubts. ", "ωB97M-V": -64.8, "PW6B95-D3(BJ)": -75.1, "PBE0-D3(BJ)": -85.4, "r²SCAN-D4": -89.3}, {"note": "Its own record has doubts.", "ωB97M-V": -159.2, "PW6B95-D3(BJ)": -171.6, "PBE0-D3(BJ)": -180.0, "r²SCAN-D4": -181.9}, {"note": "Its own record has doubts. ", "ωB97M-V": -123.1, "PW6B95-D3(BJ)": -133.6, "PBE0-D3(BJ)": -143.4, "r²SCAN-D4": -144.4}]}]}